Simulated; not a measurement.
{"series": "Ordered monolayers: R = 1H,1H,2H,2H-perfluorodecyl; Ge(111), with one H on each top Ge atom; 3.61 molecules per nm²", "what_changes": "the head", "about": "These values are gathered from the members' own records, and the series may have further members that aren't given here. A pair of members is compared in the methods that have both. The methods disagree on it if two put it in opposite orders, each by more than any stated margin, and it's otherwise too close to tell if one is within that margin. Signs are counted likewise. A percentage is null where the mean size is within the margin. Agreement between methods doesn't show that they're right.", "quantities": [{"quantity": "the energy of the equation, per molecule, in eV", "methods_and_checks": ["Plane-wave PAW DFT in VASP 6.6.1, at 0 K with no vibrations. rev-vdW-DF2 relaxed the structures, and r²SCAN+rVV10, optB88-vdW and BEEF-vdW are single points on those. These calculations missed our marks against measured monolayers, as their changes of work function are off by 69 to 87%, mostly too negative, and their energies are unchecked. A second, harder search of 55 random layers found a packing over 0.1 eV lower for 3 of them, by up to 0.3 eV (16%). It moved their changes of work function, which depend strongly on the packing, by about 0.14 eV (12%) on average, and by up to 1.6 eV."], "members": [{"member": "Ge–H* + R–CH=CH₂ → Ge–CH₂CH₂R*", "rev-vdW-DF2": -1.91, "r²SCAN+rVV10": -2.23, "optB88-vdW": -2.46, "BEEF-vdW": -1.88}, {"member": "Ge–H* + R–C≡CH → Ge–CH=CHR*", "rev-vdW-DF2": -2.49, "r²SCAN+rVV10": -2.8, "optB88-vdW": -3.03, "BEEF-vdW": -2.55}], "agreement": {"margin": 0.1, "all methods": {"on_each_member's_sign": {"agree": 2, "disagree": 0}, "on_each_pair's_order": {"agree": 1, "disagree": 0}}, "r²SCAN+rVV10 against rev-vdW-DF2": {"on_each_member's_sign": {"agree": 2, "disagree": 0}, "on_each_pair's_order": {"agree": 1, "disagree": 0}, "mean_difference": -0.315, "mean_absolute_difference_as_percent_of_the_mean_size": 14.3, "mean_absolute_difference_in_changes_between_members_as_percent_of_their_mean_size": 1.7}, "optB88-vdW against rev-vdW-DF2": {"on_each_member's_sign": {"agree": 2, "disagree": 0}, "on_each_pair's_order": {"agree": 1, "disagree": 0}, "mean_difference": -0.545, "mean_absolute_difference_as_percent_of_the_mean_size": 24.8, "mean_absolute_difference_in_changes_between_members_as_percent_of_their_mean_size": 1.7}, "BEEF-vdW against rev-vdW-DF2": {"on_each_member's_sign": {"agree": 2, "disagree": 0}, "on_each_pair's_order": {"agree": 1, "disagree": 0}, "mean_difference": -0.015, "mean_absolute_difference_as_percent_of_the_mean_size": 2.0, "mean_absolute_difference_in_changes_between_members_as_percent_of_their_mean_size": 15.5}}}, {"quantity": "the change of work function, in eV", "methods_and_checks": ["Plane-wave PAW DFT in VASP 6.6.1, at 0 K with no vibrations. rev-vdW-DF2 relaxed the structures, and r²SCAN+rVV10, optB88-vdW and BEEF-vdW are single points on those. These calculations missed our marks against measured monolayers, as their changes of work function are off by 69 to 87%, mostly too negative, and their energies are unchecked. A second, harder search of 55 random layers found a packing over 0.1 eV lower for 3 of them, by up to 0.3 eV (16%). It moved their changes of work function, which depend strongly on the packing, by about 0.14 eV (12%) on average, and by up to 1.6 eV."], "members": [{"member": "Ge–H* + R–CH=CH₂ → Ge–CH₂CH₂R*", "rev-vdW-DF2": 0.98, "r²SCAN+rVV10": 1.0, "optB88-vdW": 0.98, "BEEF-vdW": 0.98}, {"member": "Ge–H* + R–C≡CH → Ge–CH=CHR*", "rev-vdW-DF2": 0.78, "r²SCAN+rVV10": 0.78, "optB88-vdW": 0.78, "BEEF-vdW": 0.8}], "agreement": {"margin": 0.3, "all methods": {"on_each_member's_sign": {"agree": 2, "disagree": 0}, "on_each_pair's_order": {"agree": 0, "disagree": 0, "too_close_to_tell": 1}}, "r²SCAN+rVV10 against rev-vdW-DF2": {"on_each_member's_sign": {"agree": 2, "disagree": 0}, "on_each_pair's_order": {"agree": 0, "disagree": 0, "too_close_to_tell": 1}, "mean_difference": 0.01, "mean_absolute_difference_as_percent_of_the_mean_size": 1.1, "mean_absolute_difference_in_changes_between_members_as_percent_of_their_mean_size": null}, "optB88-vdW against rev-vdW-DF2": {"on_each_member's_sign": {"agree": 2, "disagree": 0}, "on_each_pair's_order": {"agree": 0, "disagree": 0, "too_close_to_tell": 1}, "mean_difference": 0.0, "mean_absolute_difference_as_percent_of_the_mean_size": 0.0, "mean_absolute_difference_in_changes_between_members_as_percent_of_their_mean_size": null}, "BEEF-vdW against rev-vdW-DF2": {"on_each_member's_sign": {"agree": 2, "disagree": 0}, "on_each_pair's_order": {"agree": 0, "disagree": 0, "too_close_to_tell": 1}, "mean_difference": 0.01, "mean_absolute_difference_as_percent_of_the_mean_size": 1.1, "mean_absolute_difference_in_changes_between_members_as_percent_of_their_mean_size": null}}}]}